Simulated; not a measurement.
{"material": "Im-3m Na(110) on Pnma YAlO₃(100)", "family": "metals on semiconductors and insulators", "design": {"substrate": "YAlO3", "film": "Na", "fit": 1}, "method": "One abrupt interface between two stoichiometric slabs in vacuum, at 0 K, with the film strained to the substrate. Each crystal was relaxed beforehand in r²SCAN+rVV10 in VASP. The learned potential PET-MAD ranked its faces and endings, and with D3 chose the arrangement, and but for a ferromagnet set the film's thinning and inner displacements and each slab's far face, which DFT holds as they are. r²SCAN+rVV10 in our DFT code (PAW, 480 eV, dipole correction) relaxed up to 6 Å on each side of the interface, and the same atoms of each slab alone, for up to three pairs of endings. The values are those of the pair with the highest work of separation less what its two cuts cost in the potential. Band edges are those of the unstrained bulk crystals in HSE06, plus any spin–orbit shift from r²SCAN in VASP, lined up by the atoms' potentials in each slab's middle, and followed to the interface along any field there.", "check_against_measurements": {"summary": "The barriers were compared with published measurements on 249 pairs, whatever face was measured and with a pair's two barriers related by its measured gap, and were 0.45 eV off for electrons and 0.53 for holes (root mean square), with the largest misses on wide gaps. Their differences between two substrates under one metal beat predicting none, though for electrons only narrowly without the gaps of over 5 eV, but those between two metals on one substrate didn't: they were 0.44 eV off against 0.38, though 70% of those measured at 0.2 eV or more had the right sign. The works were compared with those of 62 pairs, mostly from liquid drops on ceramics or glass and then raised by 28% (the median by which the solid metals' calculated surface energies exceed their liquids' measured surface tensions), and were 0.76 J/m² too high on average, most of all on nitrides, SiC and diamond, and their differences were worse than predicting none (1.04 against 0.54 J/m²). The dipole is unchecked. Where two metals' barriers were calculated to differ by 0.65 eV or more, the measured difference was typically a third of that, so a ranking of metals is the calculation's, and may not hold in real contacts. The 25 electron barriers that were calculated at 0.6 eV or less, with 1.5 eV or more for holes, were 0.5 eV too low on average. About a fifth of the library was added after this comparison: most of its magnets, ordered alloys and semimetals, every crystal of over 24 atoms, and those with Pr, Nd or a noble gas. Eleven electron barriers with those metals, seven of them Cr's, were then 0.77 eV off, or 0.43 without Cr on BN, which was 2.2 eV too low. Three more were stopped unfinished.", "properties": {"electron barrier": {"bar": "missed, with an error in a change of substrate of 0.63 eV, against a bar of 0.40 and 1.31 for predicting no change", "least_change_taken_as_resolved": "0.65 eV"}, "hole barrier": {"bar": "missed, with an error in a change of substrate of 0.80 eV, against a bar of 0.40 and 1.71 for predicting no change", "least_change_taken_as_resolved": "0.8 eV"}}, "failed": {"a barrier's change between two metals on one substrate": "an error of 0.44 eV, against a bar of 0.40 and 0.38 for predicting no change", "work of separation": "an error in a change of 1.04 J/m², against a bar of 0.45 and 0.54 for predicting no change"}}, "known_limit": "Against measurements of liquid metals on crystals with a gap, this method's works of separation did worse than predicting no change. They are those of ideal, clean faces, and can be many times the measured ones, above all on diamond, SiC and nitrides.", "warnings": ["Nothing tests whether the two crystals would react, or whether this interface could be grown. Other faces, endings or oxygen contents can give very different values."], "substrate": {"formula": "YAlO3", "space_group": "Pnma", "lattice_lengths_A": [5.308, 7.359, 5.168], "face": "(100)", "cells_in_the_ending": 1, "outer_planes_before_relaxing": "O₂, YAl₂O at 1.0 Å, YO at 1.3 Å, O₂ at 2.2 Å", "hse06_gap_eV": 7.36, "spin_orbit_coupling_included": true, "bare_ionisation_energy_eV": 7.95, "bare_electron_affinity_eV": 0.59}, "film": {"formula": "Na", "space_group": "Im-3m", "lattice_lengths_A": [4.183, 4.183, 4.183], "face": "(110)", "cells_in_the_ending": 1, "outer_planes_before_relaxing": "Na, Na at 3.0 Å", "bare_work_function_eV": 2.89}, "fit": "6 cells of Na(110) on 2 of YAlO₃(100), with [1-1-1] along [010], in 76.1 Å² and 164 atoms; the film is strained by +1.6% and +0.9% in the plane and −0.8% along its normal", "values": {"electron_barrier_eV": 2.23, "hole_barrier_eV": 5.13, "work_of_separation_J_per_m2": 0.7, "shortest_distance_across_A": 2.34, "interface_dipole_eV": 0.07}, "standard_errors": {}, "definitions": {"electron_barrier_eV": "The substrate's conduction edge less the Fermi level.", "hole_barrier_eV": "The Fermi level less the substrate's valence edge.", "work_of_separation_J_per_m2": "The energy to part the interface into two relaxed slabs, with the film still strained.", "shortest_distance_across_A": "The shortest distance between an atom of the substrate and one of the film.", "interface_dipole_eV": "How far joining raises the film's levels against the substrate's, from where a common vacuum level puts them."}, "search": ["the learned potential PET-MAD, with D3's dispersion, relaxed 32 placings, and has a work of separation of 0.82 J/m² for this one", "YAlO₃ ends, before relaxing and in one cell of its face, in O₂, YAl₂O at 1.0 Å, YO at 1.3 Å, O₂ at 2.2 Å"], "other_endings": [], "bonding": "shortest distance across 2.34 Å (Na–O, the film's atom first); contacts within 1.17 times their covalent radii and 0.7 Å of both atoms' shortest: Na–O 10.5 per nm² at 2.34–2.70 Å, Na–Y 2.6 per nm² at 3.24–3.66 Å", "structure": {"cell_A": [[0.0, 7.359, 0.0], [-10.336, 0.0, 0.0], [0.0, 0.0, 43.2]], "symbols": "O O Y O Al Al O Y O O O O Y O Al Al O Y O O O O Y O Al Al O Y O O O O Y O Al Al O Y O O O O Y O Al Al O Y O O O O Y O Al Al O Y O O O O Y O Al Al O Y O O O O Y O Al Al O Y O O O O Y O Al Al O Y O O O O Y O Al Al O Y O O O O Y O Al Al O Y O O O O Y O Al Al O Y O O O O Y O Al Al O Y O O O O Y O Al Al O Y O O Na Na Na Na Na Na Na Na Na Na Na Na Na Na Na Na Na Na Na Na Na Na Na Na", "substrate_atoms": 140, "positions_from_the_learned_potential_A": [[-1.65, 3.56, 7.32], [-1.65, 0.12, 7.32], [-2.44, 5.52, 7.97], [-4.74, 1.84, 8.04], [-5.29, 0.09, 8.32], [-5.29, 3.59, 8.32], [-0.22, 5.52, 8.25], [-2.55, 1.84, 8.4], [-3.67, 3.98, 9.28], [-3.67, 7.06, 9.28], [-1.04, 3.37, 9.88], [-1.04, 0.31, 9.88], [-5.05, 5.52, 10.59], [-3.02, 1.84, 10.77], [-2.59, 0.02, 10.88], [-2.59, 3.66, 10.88], [-2.16, 5.52, 10.96], [-0.05, 1.84, 11.21], [-4.09, 4.01, 12.0], [-4.09, 7.03, 12.0], [-1.52, 3.36, 12.46], [-1.52, 0.32, 12.46], [-2.64, 5.52, 13.28], [-4.74, 1.84, 13.45], [-5.17, 0.0, 13.56], [-5.17, 3.68, 13.56], [-0.43, 5.52, 13.67], [-2.52, 1.84, 13.84], [-3.65, 4.0, 14.66], [-3.65, 7.04, 14.66], [-1.07, 3.36, 15.12], [-1.07, 0.32, 15.12], [-5.11, 5.52, 15.94], [-3.01, 1.84, 16.1], [-2.58, 0.0, 16.21], [-2.58, 3.68, 16.21], [-2.15, 5.52, 16.32], [-0.06, 1.84, 16.49], [-4.1, 4.0, 17.31], [-4.1, 7.04, 17.31], [-1.52, 3.36, 17.77], [-1.52, 0.32, 17.77], [-2.64, 5.52, 18.59], [-4.74, 1.84, 18.76], [-5.17, 0.0, 18.87], [-5.17, 3.68, 18.87], [-0.43, 5.52, 18.98], [-2.52, 1.84, 19.14], [-3.65, 4.0, 19.98], [-3.65, 7.04, 19.98], [-1.06, 3.36, 20.46], [-1.07, 0.32, 20.46], [-5.12, 5.52, 21.2], [-2.99, 1.84, 21.47], [-2.59, 7.34, 21.54], [-2.58, 3.7, 21.54], [-2.15, 5.52, 21.67], [-0.1, 1.84, 21.83], [-4.12, 4.01, 22.59], [-4.12, 7.02, 22.59], [-1.53, 3.39, 23.19], [-1.53, 0.29, 23.19], [-2.64, 5.52, 23.96], [-4.85, 1.84, 24.12], [-5.07, 7.29, 24.13], [-5.07, 3.75, 24.13], [-0.47, 5.52, 24.46], [-2.65, 1.84, 24.5], [-3.61, 3.88, 25.23], [-3.6, 7.16, 25.23], [-6.82, 3.56, 7.32], [-6.82, 0.12, 7.32], [-7.61, 5.52, 7.97], [-9.91, 1.84, 8.04], [-0.12, 0.09, 8.32], [-0.12, 3.59, 8.32], [-5.38, 5.52, 8.25], [-7.72, 1.84, 8.4], [-8.83, 3.98, 9.28], [-8.83, 7.06, 9.28], [-6.21, 3.37, 9.88], [-6.2, 0.31, 9.88], [-10.22, 5.52, 10.59], [-8.18, 1.84, 10.77], [-7.76, 0.02, 10.88], [-7.76, 3.66, 10.88], [-7.33, 5.52, 10.96], [-5.22, 1.84, 11.21], [-9.26, 4.01, 12.0], [-9.26, 7.03, 12.0], [-6.69, 3.36, 12.46], [-6.69, 0.32, 12.46], [-7.81, 5.52, 13.28], [-9.91, 1.84, 13.45], [0.0, 0.0, 13.56], [0.0, 3.68, 13.56], [-5.6, 5.52, 13.67], [-7.69, 1.84, 13.84], [-8.82, 4.0, 14.66], [-8.82, 7.04, 14.66], [-6.23, 3.36, 15.12], [-6.23, 0.32, 15.12], [-10.28, 5.52, 15.94], [-8.18, 1.84, 16.1], [-7.75, 0.0, 16.21], [-7.75, 3.68, 16.21], [-7.32, 5.52, 16.32], [-5.23, 1.84, 16.49], [-9.27, 4.0, 17.31], [-9.27, 7.04, 17.31], [-6.69, 3.36, 17.77], [-6.69, 0.32, 17.77], [-7.81, 5.52, 18.59], [-9.91, 1.84, 18.76], [0.0, 0.0, 18.87], [0.0, 3.68, 18.87], [-5.6, 5.52, 18.98], [-7.69, 1.84, 19.14], [-8.81, 4.0, 19.98], [-8.81, 7.04, 19.98], [-6.24, 3.36, 20.45], [-6.24, 0.32, 20.45], [-10.28, 5.52, 21.2], [-8.17, 1.84, 21.49], [-7.76, 7.35, 21.54], [-7.76, 3.69, 21.54], [-7.32, 5.52, 21.68], [-5.25, 1.84, 21.81], [-9.3, 4.01, 22.59], [-9.3, 7.03, 22.59], [-6.68, 3.38, 23.18], [-6.68, 0.29, 23.18], [-7.81, 5.52, 23.96], [-10.07, 1.84, 24.16], [-10.26, 7.28, 24.13], [-10.26, 3.76, 24.14], [-5.64, 5.52, 24.45], [-7.84, 1.84, 24.42], [-8.77, 3.85, 25.19], [-8.77, 7.19, 25.19], [-7.64, 3.91, 35.88], [-5.92, 5.13, 32.95], [-7.63, 3.81, 29.76], [-5.06, 5.45, 26.71], [-0.75, 5.14, 35.88], [-9.36, 6.36, 32.95], [-0.72, 5.18, 30.08], [-9.46, 5.55, 26.74], [-4.2, 6.36, 35.88], [-2.47, 0.23, 32.95], [-4.23, 6.36, 30.14], [-2.4, 7.36, 27.29], [-7.64, 0.23, 35.88], [-5.92, 1.45, 32.95], [-7.68, 0.08, 29.79], [-5.65, 1.72, 27.25], [-0.75, 1.46, 35.88], [-9.36, 2.68, 32.95], [-0.75, 1.48, 30.1], [-9.76, 1.87, 26.88], [-4.2, 2.68, 35.88], [-2.47, 3.9, 32.95], [-4.18, 2.74, 30.21], [-2.4, 3.69, 27.29]], "relaxed_positions_A": [[-1.65, 3.56, 7.32], [-1.65, 0.12, 7.32], [-2.44, 5.52, 7.97], [-4.74, 1.84, 8.04], [-5.29, 0.09, 8.32], [-5.29, 3.59, 8.32], [-0.22, 5.52, 8.25], [-2.55, 1.84, 8.4], [-3.67, 3.98, 9.28], [-3.67, 7.06, 9.28], [-1.04, 3.37, 9.88], [-1.04, 0.31, 9.88], [-5.05, 5.52, 10.59], [-3.02, 1.84, 10.77], [-2.59, 0.02, 10.88], [-2.59, 3.66, 10.88], [-2.16, 5.52, 10.96], [-0.05, 1.84, 11.21], [-4.09, 4.01, 12.0], [-4.09, 7.03, 12.0], [-1.52, 3.36, 12.46], [-1.52, 0.32, 12.46], [-2.64, 5.52, 13.28], [-4.74, 1.84, 13.45], [-5.17, 0.0, 13.56], [-5.17, 3.68, 13.56], [-0.43, 5.52, 13.67], [-2.52, 1.84, 13.84], [-3.65, 4.0, 14.66], [-3.65, 7.04, 14.66], [-1.07, 3.36, 15.12], [-1.07, 0.32, 15.12], [-5.11, 5.52, 15.94], [-3.01, 1.84, 16.1], [-2.58, 0.0, 16.21], [-2.58, 3.68, 16.21], [-2.15, 5.52, 16.32], [-0.06, 1.84, 16.49], [-4.1, 4.0, 17.31], [-4.1, 7.04, 17.31], [-1.52, 3.36, 17.77], [-1.52, 0.32, 17.77], [-2.64, 5.52, 18.59], [-4.74, 1.84, 18.76], [-5.17, 0.0, 18.87], [-5.17, 3.68, 18.87], [-0.43, 5.52, 18.98], [-2.52, 1.84, 19.14], [-3.64, 4.0, 19.96], [-3.64, 7.04, 19.96], [-1.06, 3.36, 20.44], [-1.06, 0.32, 20.44], [-5.11, 5.52, 21.21], [-3.0, 1.84, 21.43], [-2.58, 7.35, 21.55], [-2.58, 3.69, 21.54], [-2.14, 5.52, 21.66], [-0.08, 1.84, 21.83], [-4.12, 4.01, 22.57], [-4.12, 7.03, 22.58], [-1.52, 3.37, 23.16], [-1.52, 0.31, 23.16], [-2.61, 5.52, 23.99], [-4.84, 1.84, 24.09], [-5.06, 7.29, 24.13], [-5.06, 3.74, 24.12], [-0.44, 5.52, 24.37], [-2.65, 1.84, 24.5], [-3.6, 3.88, 25.2], [-3.58, 7.16, 25.2], [-6.82, 3.56, 7.32], [-6.82, 0.12, 7.32], [-7.61, 5.52, 7.97], [-9.91, 1.84, 8.04], [-0.12, 0.09, 8.32], [-0.12, 3.59, 8.32], [-5.38, 5.52, 8.25], [-7.72, 1.84, 8.4], [-8.83, 3.98, 9.28], [-8.83, 7.06, 9.28], [-6.21, 3.37, 9.88], [-6.2, 0.31, 9.88], [-10.22, 5.52, 10.59], [-8.18, 1.84, 10.77], [-7.76, 0.02, 10.88], [-7.76, 3.66, 10.88], [-7.33, 5.52, 10.96], [-5.22, 1.84, 11.21], [-9.26, 4.01, 12.0], [-9.26, 7.03, 12.0], [-6.69, 3.36, 12.46], [-6.69, 0.32, 12.46], [-7.81, 5.52, 13.28], [-9.91, 1.84, 13.45], [0.0, 0.0, 13.56], [0.0, 3.68, 13.56], [-5.6, 5.52, 13.67], [-7.69, 1.84, 13.84], [-8.82, 4.0, 14.66], [-8.82, 7.04, 14.66], [-6.23, 3.36, 15.12], [-6.23, 0.32, 15.12], [-10.28, 5.52, 15.94], [-8.18, 1.84, 16.1], [-7.75, 0.0, 16.21], [-7.75, 3.68, 16.21], [-7.32, 5.52, 16.32], [-5.23, 1.84, 16.49], [-9.27, 4.0, 17.31], [-9.27, 7.04, 17.31], [-6.69, 3.36, 17.77], [-6.69, 0.32, 17.77], [-7.81, 5.52, 18.59], [-9.91, 1.84, 18.76], [0.0, 0.0, 18.87], [0.0, 3.68, 18.87], [-5.6, 5.52, 18.98], [-7.69, 1.84, 19.14], [-8.81, 4.0, 19.95], [-8.81, 7.04, 19.95], [-6.23, 3.36, 20.44], [-6.23, 0.32, 20.44], [-10.28, 5.52, 21.21], [-8.17, 1.84, 21.43], [-7.75, 7.35, 21.53], [-7.75, 3.69, 21.54], [-7.31, 5.52, 21.65], [-5.25, 1.84, 21.82], [-9.29, 4.0, 22.56], [-9.29, 7.04, 22.55], [-6.68, 3.37, 23.16], [-6.68, 0.3, 23.15], [-7.8, 5.51, 23.96], [-10.01, 1.84, 24.09], [-10.23, 7.3, 24.11], [-10.24, 3.75, 24.12], [-5.63, 5.52, 24.41], [-7.8, 1.83, 24.5], [-8.76, 3.85, 25.18], [-8.75, 7.18, 25.15], [-7.71, 3.88, 36.0], [-5.98, 5.1, 33.06], [-7.65, 3.82, 29.89], [-5.06, 5.45, 26.68], [-0.81, 5.11, 36.0], [-9.43, 6.33, 33.06], [-0.77, 5.19, 30.08], [-9.48, 5.6, 26.74], [-4.26, 6.33, 36.0], [-2.54, 0.2, 33.06], [-4.35, 6.29, 30.18], [-2.5, 7.38, 27.38], [-7.71, 0.2, 36.0], [-5.98, 1.42, 33.06], [-7.8, 0.12, 29.99], [-5.78, 1.67, 27.54], [-0.81, 1.43, 36.0], [-9.43, 2.65, 33.06], [-0.84, 1.5, 30.18], [-9.79, 2.08, 27.04], [-4.26, 2.65, 36.0], [-2.54, 3.88, 33.06], [-4.21, 2.65, 30.35], [-2.56, 3.67, 27.4]], "largest_force_eV_per_A": 0.077}, "run_times": ["structure search with the learned potential PET-MAD and D3 (164 atoms): 261 s on 16 vCPUs (AMD EPYC).", "r²SCAN+rVV10 potentials and edges of a bulk crystal in our DFT code (20 atoms): 11 s on 16 vCPUs (AMD EPYC).", "HSE06 band edges of a bulk crystal in our DFT code (20 atoms): 8 s on 16 vCPUs (AMD EPYC).", "r²SCAN+rVV10 relaxation of a slab in our DFT code, 3 runs (24 to 164 atoms): 13 to 519 s each on 16 vCPUs (AMD EPYC, Intel Xeon).", "r²SCAN+rVV10 single point of a slab in our DFT code, 3 runs (24 to 164 atoms): 12 to 232 s each on 16 vCPUs (AMD EPYC, Intel Xeon)."]}